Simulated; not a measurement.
{"formula": "LaPd2Sn3", "space_group": "Pbcm", "property": "Bader charges", "method": {"name": "r²SCAN, with Bader's analysis of the density", "program": "our DFT code", "known_error": "In our tests on over 100 crystals, our DFT code's and VASP's mean charges of an element differed by 0.01 e in the median, and by about 0.3 e at most, in perchlorates, where our DFT code's match a calculation with all the electrons."}, "notes": ["Sites are numbered by element in the order of the structure's list, and are given only where an element's atoms differ by 0.05 e or more.", "A Bader charge is not an oxidation state: in a salt it's usually smaller, and in an alloy it also counts how the atoms share the space.", "Our own script averages the atoms' charges, and gives any maximum of the density on a bond between two like atoms of a non-metal or metalloid to those atoms.", "Electrons between the atoms, as in an electride, count as an atom's unless the density has a maximum there.", "The values leave out spin–orbit coupling."], "structure": {"cell": {"a": 13.91, "b": 6.324, "c": 6.258}, "sites": [["La", "4d", 0.2005, 0.012, 0.25], ["Pd", "4c", 0.4092, 0.25, 0], ["Pd", "4d", 0.1141, 0.5107, 0.25], ["Sn", "4c", 0.0026, 0.25, 0], ["Sn", "4d", 0.3048, 0.5122, 0.25], ["Sn", "4d", 0.4388, 0.8937, 0.25]], "relaxed_in": "r²SCAN", "starting_structure": "a guess, made by putting other elements into another crystal's structure, and relaxing or resizing it with learned potentials"}, "values": {"mean_charges_e": {"La": 1.54, "Pd": -0.9, "Sn": 0.09}, "charges_of_unlike_sites_e": {"Pd1": -0.74, "Pd2": -1.06, "Sn1": 0.1, "Sn2": -0.13, "Sn3": 0.3}, "mean_basin_volumes_Å3": {"La": 23.3, "Pd": 21.7, "Sn": 23.6}}, "ground_state": {"method": "r²SCAN", "program": "our DFT code", "energy_above_hull_meV_per_atom": 7, "magnetic_order": "none"}, "run_times": {"this_property": ["Our DFT code, r²SCAN single point with Bader charges (24 atoms, 168 k-points): 41 s on 16 vCPUs (Intel Xeon)."]}}